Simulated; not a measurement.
{"solid": "B2O3", "about": "A crystal that was tested as a rival to conductors in their atomic layer deposition. It may be unstable, or no solid at these temperatures. It was relaxed from 2 structures of databases, of which the lowest goes on, with no shaking. No other forms were searched, so this needn't be the lowest or the usual one.", "method": "Plane-wave PAW DFT, with no Hubbard U or spin–orbit coupling. rev-vdW-DF2 made the structures, and the other functionals are single points on those. Each energy had a search for lower electronic states, and is extrapolated to no smearing. optB88-vdW is close kin to rev-vdW-DF2, so their agreement shows little, and RPBE has no dispersion, which leaves layered and molecular crystals strained or unbound. Every functional's thermal terms come from rev-vdW-DF2's harmonic phonons (by phonopy), at a fixed volume, with no electronic, magnetic or configurational entropy. Melting, sublimation and other changes of phase are ignored.", "lab_check": "This sort of solid hasn't been checked against measurements here.", "formation_in_eV_an_atom": {"from": "α-boron and O₂ as an ideal gas at 1 bar", "static_energy": {"rev-vdW-DF2": -2.481, "r²SCAN+rVV10": -2.573, "optB88-vdW": -2.562, "RPBE": -2.218}, "agreement_on_that": "The methods agree on the sign, and range over 0.35 eV an atom, or 14% of their mean.", "enthalpy_at_298_K": {"rev-vdW-DF2": -2.445, "r²SCAN+rVV10": -2.537, "optB88-vdW": -2.526, "RPBE": -2.182}, "free_energy_at_200_°C": {"rev-vdW-DF2": -2.188, "r²SCAN+rVV10": -2.28, "optB88-vdW": -2.269, "RPBE": -1.924}, "free_energy_at_300_°C": {"rev-vdW-DF2": -2.134, "r²SCAN+rVV10": -2.226, "optB88-vdW": -2.214, "RPBE": -1.87}, "free_energy_at_400_°C": {"rev-vdW-DF2": -2.08, "r²SCAN+rVV10": -2.172, "optB88-vdW": -2.161, "RPBE": -1.816}}, "in_rev-vdW-DF2": {"space_group": "P3_121 (152)", "volume_in_Å³_an_atom": 9.16, "shortest_distances_in_Å": {"B–B": 2.511, "B–O": 1.372, "O–O": 2.336}, "structure": {"cell": {"a_Å": 4.357, "b_Å": 4.357, "c_Å": 8.355, "alpha": 90.0, "beta": 90.0, "gamma": 120.0}, "fractional_positions": "B 0.7672 0.6032 0.7749; B 0.8360 0.2328 0.4416; B 0.3968 0.1640 0.1082; B 0.2328 0.8360 0.5584; B 0.6032 0.7672 0.2251; B 0.1640 0.3968 0.8918; O 0.1492 0.5493 0.4613; O 0.4507 0.5999 0.7946; O 0.4001 0.8508 0.1280; O 0.0000 0.8441 0.6667; O 0.8441 0.0000 0.3333; O 0.1559 0.1559 0.0000; O 0.5493 0.1492 0.5387; O 0.5999 0.4507 0.2054; O 0.8508 0.4001 0.8720"}, "other_forms": [{"space_group": "Cmc2_1 (36)", "higher_by_eV_an_atom": 0.002}], "phonons": {"atoms_in_the_supercell": 60, "highest_in_cm⁻¹_with_no_LO–TO_splitting": 1466, "zero_point_energy_in_eV_an_atom": 0.129, "entropy_at_298_K_in_J/K_a_mole_of_formula_units": 56.8}}, "Kohn–Sham_gap_in_eV_on_the_k-mesh,_which_can_miss_the_band_edges_or_a_crossing": {"rev-vdW-DF2": 6.47, "r²SCAN+rVV10": 7.32, "optB88-vdW": 6.53, "RPBE": 6.58}, "doubts": ["Some of these results are doubtful; see the notes after them."], "notes_on_the_results": {"doubts": ["0.3% of its modes are imaginary, down to 47i cm⁻¹, so either this structure would distort or the supercell or its k-mesh is too small. They count as 50 cm⁻¹, which makes its entropy doubtful."]}, "run_times": ["rev-vdW-DF2 relaxation of a crystal, 2 runs (10 to 15 atoms): 7 to 8 s each on 16 vCPUs (AMD EPYC).", "rev-vdW-DF2 single point, with a search for lower electronic states, 2 runs (10 to 15 atoms): 6 to 7 s each on 16 vCPUs (AMD EPYC).", "r²SCAN+rVV10 single point, with a search for lower electronic states (15 atoms): 6 s on 16 vCPUs (AMD EPYC).", "optB88-vdW single point, with a search for lower electronic states (15 atoms): 6 s on 16 vCPUs (AMD EPYC).", "RPBE single point, with a search for lower electronic states (15 atoms): 4 s on 16 vCPUs (AMD EPYC).", "rev-vdW-DF2 forces for phonopy's finite displacements, in the DFT code (60 atoms): 39 s on 16 vCPUs (AMD EPYC)."]}